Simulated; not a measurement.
{"series": "Local modes of N_O–Zn_In in bixbyite In₂O₃, by charge", "what_changes": "the charge", "about": "These values are gathered from the members' own records, and the series may have further members that aren't given here. A pair of members is compared in the methods that have both. The methods disagree on it if two put it in opposite orders, each by more than any stated margin, and it's otherwise too close to tell if one is within that margin. Signs are counted likewise. A percentage is null where the mean size is within the margin. Agreement between methods doesn't show that they're right.", "quantities": [{"quantity": "the harmonic wavenumber of the highest local vibrational mode of the defect's light atoms and their neighbours, in cm⁻¹", "methods_and_checks": ["Plane-wave PAW DFT in VASP, by finite displacements, in cells of 64 to 224 sites. Each method relaxes the defect itself, on one fixed lattice. A mode counts as local only outside the host's phonon bands, so a defect with none may still vibrate faster than one whose mode lies in a gap between them. Another method's value is for the mode that is highest in r²SCAN, though it may not be that method's own highest. It's r²SCAN's value times their ratio, which may be from a smaller cell or fewer k-points. A small v is a vacancy. For modes of heavier atoms, r²SCAN passed a check against 45 measured lines in semiconductors, with none in an oxide. It found no mode for one. Its harmonic values of the rest were 2.0% off on average and 9% at worst, and its changes between defects in one host were 8% off, with the right sign in 269 of the 270 that were over 3%. HSE06 was about 2% off, and PBEsol and RPBE 3 to 4% too low."], "members": [{"member": "-1", "note": "In r²SCAN it lies 8% above the host's phonon bands. The light atom with the largest share is N (83%), which is nearest to In at 2.11 Å and In at 2.16 Å.", "r²SCAN": 680.0, "HSE06": 680.0, "PBEsol": 646.0, "RPBE": 671.0}, {"member": "+1", "note": "In r²SCAN it lies 58% above the host's phonon bands. The light atom with the largest share is N (55%), which is nearest to O at 1.39 Å and Zn at 2.25 Å.", "r²SCAN": 994.0, "HSE06": 1099.0, "PBEsol": 1003.0, "RPBE": 971.0}, {"member": "+2", "note": "In r²SCAN it lies 120% above the host's phonon bands. The light atom with the largest share is N (53%), which is nearest to O at 1.26 Å and Zn at 2.15 Å.", "r²SCAN": 1384.0, "HSE06": 1502.0, "PBEsol": 1377.0, "RPBE": 1343.0}, {"member": "+3", "note": "In r²SCAN it lies 79% above the host's phonon bands. The light atom with the largest share is N (56%), which is nearest to O at 1.34 Å and O at 1.35 Å.", "r²SCAN": 1125.0, "HSE06": 1224.0, "PBEsol": 1114.0, "RPBE": 1071.0}, {"member": "+4", "note": "In r²SCAN it lies 113% above the host's phonon bands. The light atom with the largest share is N (54%), which is nearest to O at 1.25 Å and O at 1.25 Å.", "r²SCAN": 1339.0, "HSE06": 1469.0, "PBEsol": 1325.0, "RPBE": 1277.0}], "agreement": {"margin": 10.0, "all methods": {"on_each_member's_sign": {"agree": 5, "disagree": 0}, "on_each_pair's_order": {"agree": 10, "disagree": 0}}, "HSE06 against r²SCAN": {"on_each_member's_sign": {"agree": 5, "disagree": 0}, "on_each_pair's_order": {"agree": 10, "disagree": 0}, "mean_difference": 90.4, "mean_absolute_difference_as_percent_of_the_mean_size": 8.2, "mean_absolute_difference_in_changes_between_members_as_percent_of_their_mean_size": 15.9}, "PBEsol against r²SCAN": {"on_each_member's_sign": {"agree": 5, "disagree": 0}, "on_each_pair's_order": {"agree": 10, "disagree": 0}, "mean_difference": -11.4, "mean_absolute_difference_as_percent_of_the_mean_size": 1.4, "mean_absolute_difference_in_changes_between_members_as_percent_of_their_mean_size": 5.3}, "RPBE against r²SCAN": {"on_each_member's_sign": {"agree": 5, "disagree": 0}, "on_each_pair's_order": {"agree": 10, "disagree": 0}, "mean_difference": -37.8, "mean_absolute_difference_as_percent_of_the_mean_size": 3.4, "mean_absolute_difference_in_changes_between_members_as_percent_of_their_mean_size": 7.8}}}]}